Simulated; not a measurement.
{"material": "Pnma YCuS₂(101) on P4/nmm TmOI(001)", "family": "junctions of semiconductors and insulators", "design": {"substrate": "TmOI", "film": "YCuS2", "fit": 1}, "method": "One abrupt interface between two stoichiometric slabs in vacuum, at 0 K, with the film strained to the substrate. Indices are on the axes of each space group's standard setting. Each crystal was relaxed beforehand in r²SCAN+rVV10 in VASP. The learned potential PET-MAD ranked its faces and endings, and with D3 chose the arrangement, and but for magnetic metals and some other magnets set the film's thinning and inner displacements and each slab's far face, which DFT holds as they are. r²SCAN+rVV10 in our DFT code (PAW, 480 eV, dipole correction) relaxed up to 6 Å on each side of the interface, and the same atoms of each slab alone, for up to three pairs of endings. The values are those of the pair with the highest work of separation less the cost of its two cuts, which is the potential's less what the bare slabs gain in DFT. Band edges are those of the unstrained bulk crystals in HSE06, plus any spin–orbit shift from r²SCAN in VASP, lined up by the atoms' potentials in each slab's middle, and followed to the interface along any field there.", "check_against_measurements": {"summary": "The valence offsets were compared with published measurements on 103 pairs, whatever face was measured, and the conduction offsets on 40, many of them derived from measured gaps. They were 0.91 and 0.93 eV off (root mean square). Half of the valence offsets were within 0.38 eV, but 19 missed by over 1 eV, and the worst by 3.9 eV. Sorted afterwards, those with a face that is said to be made neutral by a partly filled plane, or with a warning of a field, did no better than predicting no change, and those with a gap of over 6 eV were about 1.2 eV off. The work and the dipole are unchecked. About a fifth of the library was added after this comparison: most of its magnets, ordered alloys and semimetals, every crystal of over 24 atoms, and those with Pr, Nd or a noble gas.", "properties": {"valence offset": {"bar": "missed, with a mean error in a change of 0.92 eV, against a bar of 0.35 and 1.76 for predicting no change", "least_change_taken_as_resolved": "0.95 eV"}, "conduction offset": {"bar": "missed, with a mean error in a change of 0.70 eV, against a bar of 0.35 and 1.42 for predicting no change", "least_change_taken_as_resolved": "0.95 eV"}}}, "known_limit": "Where our DFT code holds a lanthanide's 4f shell in the core, it uses pslibrary's PAW files with an added f projector. That projector was set by agreement with VASP, so a repeat in VASP isn't wholly independent.", "warnings": ["The 4f electrons of Tm are held in the core, as for a trivalent atom, by pslibrary's PAW files with an added f projector that was set by agreement with VASP.", "Nothing tests how far the two crystals would react in time, or whether this interface could be grown. Other faces, endings or oxygen contents can give very different values."], "substrate": {"formula": "TmOI", "space_group": "P4/nmm", "lattice_lengths_A": [3.853, 3.853, 9.14], "face": "(001)", "cells_in_the_ending": 1, "outer_planes_before_relaxing": "I, Tm at 1.9 Å, O₂ at 3.0 Å", "on_the_relaxed_bare_face": "each element's outermost atom lies at a depth of 0.0 Å for I, 1.9 Å for Tm and 3.0 Å for O", "hse06_gap_eV": 4.01, "r2scan_rvv10_gap_without_spin_orbit_coupling_eV": 3.72, "spin_orbit_coupling_included": true, "bare_ionisation_energy_eV": 6.48, "bare_electron_affinity_eV": 2.47}, "film": {"formula": "YCuS2", "space_group": "Pnma", "lattice_lengths_A": [13.398, 3.93, 6.229], "face": "(101)", "cells_in_the_ending": 1, "outer_planes_before_relaxing": "CuS, CuS at 0.8 Å, S at 1.3 Å, Y₂ at 1.7 Å", "on_the_relaxed_bare_face": "each element's outermost atom lies at a depth of 0.0 Å for S, 0.6 Å for Cu and 1.7 Å for Y", "note": "The lattice lengths are the unstrained crystal's, and the bare levels the strained film's.", "hse06_gap_eV": 2.65, "r2scan_rvv10_gap_without_spin_orbit_coupling_eV": 1.89, "spin_orbit_coupling_included": true, "bare_ionisation_energy_eV": 6.21, "bare_electron_affinity_eV": 3.56}, "fit": "1 cell of YCuS₂(101) on 4 of TmOI(001), with [010] along [100], in 59.4 Å² and 112 atoms; the film is strained by +4.3% and −2.0% in the plane and −1.0% along its normal", "values": {"valence_offset_eV": 0.76, "conduction_offset_eV": -0.61, "work_of_separation_J_per_m2": 0.25, "shortest_distance_across_A": 3.18, "interface_dipole_eV": 0.49, "alignment": "straddling (type I), with the lower conduction edge in YCuS₂ and the higher valence edge in YCuS₂"}, "standard_errors": {}, "definitions": {"valence_offset_eV": "The film's valence edge less the substrate's.", "conduction_offset_eV": "The film's conduction edge less the substrate's.", "work_of_separation_J_per_m2": "The energy to part the interface into two relaxed slabs, with the film still strained.", "shortest_distance_across_A": "The shortest distance between an atom of the substrate and one of the film.", "interface_dipole_eV": "How far joining raises the film's levels against the substrate's, from where a common vacuum level puts them."}, "search": ["the learned potential PET-MAD, with D3's dispersion, relaxed 32 placings, and has a work of separation of 0.29 J/m² for this one", "TmOI ends, before relaxing and in one cell of its face, in I, Tm at 1.9 Å, O₂ at 3.0 Å", "YCuS₂ ends, before relaxing and in one cell of its face, in CuS, CuS at 0.8 Å, S at 1.3 Å, Y₂ at 1.7 Å", "the potential has no spin, and was given Y in place of Tm"], "other_endings": [], "bonding": "shortest distance across 3.18 Å (Cu–I, the film's atom first); contacts within 1.17 times their covalent radii and 0.7 Å of both atoms' shortest: none", "structure": {"cell_A": [[3.853, 0.0, 0.0], [0.0, 15.411, 0.0], [0.0, 0.0, 53.76]], "symbols": "I Tm O O Tm I I Tm O O Tm I I Tm O O Tm I I Tm O O Tm I I Tm O O Tm I I Tm O O Tm I I Tm O O Tm I I Tm O O Tm I S Cu Cu S S Y Y S S Y Y S S Cu Cu S S Cu Cu S S Y Y S S Y Y S S Cu Cu S S Cu Cu S S Y Y S S Y Y S S Cu Cu S S Cu Cu S S Y Y S S Y Y S S Cu Cu S", "substrate_atoms": 48, "positions_from_the_learned_potential_A": [[1.93, 15.41, 7.23], [0.0, 1.92, 9.15], [0.0, 15.41, 10.27], [1.93, 1.92, 10.27], [1.93, 0.0, 11.38], [0.0, 1.93, 13.27], [1.93, 0.0, 16.51], [0.0, 1.93, 18.45], [0.0, 0.0, 19.53], [1.93, 1.93, 19.58], [1.93, 15.37, 20.64], [0.01, 1.82, 22.64], [1.93, 3.85, 7.23], [0.0, 5.78, 9.15], [0.0, 3.85, 10.27], [1.93, 5.78, 10.27], [1.93, 3.85, 11.38], [0.0, 5.78, 13.27], [1.93, 3.85, 16.51], [0.0, 5.77, 18.47], [0.0, 3.85, 19.61], [1.93, 5.77, 19.61], [1.93, 3.85, 20.71], [0.01, 5.71, 22.75], [1.93, 7.7, 7.23], [0.0, 9.63, 9.15], [0.0, 7.7, 10.27], [1.93, 9.63, 10.27], [1.93, 7.71, 11.38], [0.0, 9.63, 13.27], [1.93, 7.71, 16.51], [3.85, 9.62, 18.37], [0.0, 7.69, 19.54], [1.93, 9.62, 19.46], [1.93, 7.75, 20.64], [0.01, 9.69, 22.36], [1.93, 11.56, 7.23], [0.0, 13.48, 9.15], [0.0, 11.56, 10.27], [1.93, 13.48, 10.27], [1.93, 11.56, 11.38], [0.0, 13.48, 13.27], [1.93, 11.56, 16.51], [0.0, 13.49, 18.38], [0.0, 11.57, 19.46], [1.93, 13.49, 19.5], [1.93, 11.55, 20.57], [0.0, 13.47, 22.55], [0.03, 4.44, 46.53], [0.04, 2.32, 45.92], [1.96, 8.95, 45.52], [0.04, 10.16, 45.63], [1.96, 1.39, 45.15], [1.96, 11.84, 44.54], [1.96, 4.32, 44.8], [1.97, 7.1, 44.28], [0.04, 13.49, 43.81], [0.03, 0.91, 43.26], [0.04, 8.54, 43.17], [0.04, 3.68, 42.78], [1.96, 10.43, 42.31], [0.05, 11.95, 42.1], [1.97, 2.98, 41.58], [1.96, 0.67, 41.42], [0.03, 7.16, 40.89], [0.03, 4.86, 40.76], [1.96, 11.41, 40.21], [0.03, 12.82, 39.97], [1.96, 4.2, 39.53], [1.96, 14.68, 39.13], [1.96, 7.05, 39.07], [1.96, 9.78, 38.59], [0.03, 0.82, 38.13], [0.03, 3.55, 37.66], [0.04, 11.33, 37.6], [0.04, 6.4, 37.2], [1.96, 13.18, 36.76], [0.04, 14.6, 36.52], [1.96, 5.74, 35.97], [1.96, 3.44, 35.84], [0.03, 9.9, 35.3], [0.03, 7.6, 35.17], [1.96, 14.15, 34.62], [0.03, 0.15, 34.38], [1.96, 6.94, 33.94], [1.96, 2.0, 33.54], [1.96, 9.79, 33.48], [1.96, 12.52, 33.0], [0.03, 3.56, 32.54], [0.03, 6.29, 32.07], [0.04, 14.07, 32.01], [0.04, 9.14, 31.61], [1.96, 0.51, 31.17], [0.04, 1.93, 30.93], [1.96, 8.48, 30.38], [1.96, 6.18, 30.25], [0.01, 12.83, 29.64], [0.01, 10.53, 29.66], [1.92, 1.28, 28.94], [0.02, 2.77, 28.76], [1.94, 9.8, 28.52], [1.94, 4.69, 27.99], [1.94, 12.53, 27.81], [1.94, 15.28, 27.11], [0.02, 6.19, 27.03], [0.01, 8.91, 26.71], [0.02, 1.57, 26.37], [0.02, 11.79, 25.99], [1.94, 3.33, 25.53], [0.01, 4.61, 25.42], [1.94, 10.78, 25.31], [1.94, 8.57, 25.0]], "relaxed_positions_A": [[1.93, 15.41, 7.23], [0.0, 1.92, 9.15], [0.0, 15.41, 10.27], [1.93, 1.92, 10.27], [1.93, 0.0, 11.38], [0.0, 1.93, 13.27], [1.93, 0.0, 16.51], [0.0, 1.94, 18.44], [0.0, 0.01, 19.46], [1.93, 1.94, 19.51], [1.93, 15.38, 20.52], [0.01, 1.85, 22.47], [1.93, 3.85, 7.23], [0.0, 5.78, 9.15], [0.0, 3.85, 10.27], [1.93, 5.78, 10.27], [1.93, 3.85, 11.38], [0.0, 5.78, 13.27], [1.93, 3.85, 16.51], [0.0, 5.77, 18.44], [0.0, 3.85, 19.53], [1.93, 5.78, 19.52], [1.93, 3.86, 20.58], [0.01, 5.74, 22.55], [1.93, 7.7, 7.23], [0.0, 9.63, 9.15], [0.0, 7.7, 10.27], [1.93, 9.63, 10.27], [1.93, 7.71, 11.38], [0.0, 9.63, 13.27], [1.93, 7.71, 16.51], [3.85, 9.62, 18.36], [0.0, 7.69, 19.47], [1.93, 9.62, 19.4], [1.93, 7.74, 20.53], [0.01, 9.7, 22.24], [1.93, 11.56, 7.23], [0.0, 13.48, 9.15], [0.0, 11.56, 10.27], [1.93, 13.48, 10.27], [1.93, 11.56, 11.38], [0.0, 13.48, 13.27], [1.93, 11.56, 16.51], [0.0, 13.5, 18.37], [0.0, 11.57, 19.39], [1.93, 13.5, 19.43], [1.93, 11.55, 20.45], [-0.0, 13.47, 22.39], [0.02, 4.44, 46.54], [0.02, 2.32, 45.94], [1.95, 8.95, 45.54], [0.02, 10.16, 45.65], [1.94, 1.39, 45.17], [1.94, 11.84, 44.56], [1.94, 4.32, 44.81], [1.95, 7.1, 44.29], [0.02, 13.49, 43.83], [0.02, 0.91, 43.27], [0.02, 8.53, 43.18], [0.02, 3.68, 42.8], [1.95, 10.43, 42.33], [0.03, 11.95, 42.12], [1.95, 2.97, 41.6], [1.94, 0.66, 41.44], [0.02, 7.16, 40.9], [0.02, 4.86, 40.78], [1.95, 11.41, 40.23], [0.02, 12.82, 39.98], [1.94, 4.19, 39.55], [1.94, 14.67, 39.15], [1.94, 7.05, 39.08], [1.95, 9.77, 38.61], [0.01, 0.81, 38.15], [0.02, 3.55, 37.68], [0.02, 11.33, 37.62], [0.02, 6.4, 37.21], [1.94, 13.18, 36.78], [0.02, 14.6, 36.53], [1.95, 5.74, 35.99], [1.94, 3.44, 35.86], [0.02, 9.9, 35.31], [0.02, 7.6, 35.18], [1.95, 14.15, 34.63], [0.02, 0.15, 34.39], [1.94, 6.93, 33.96], [1.94, 2.0, 33.56], [1.94, 9.78, 33.49], [1.95, 12.51, 33.02], [0.01, 3.55, 32.56], [0.02, 6.28, 32.09], [0.02, 14.07, 32.03], [0.02, 9.14, 31.62], [1.94, 0.51, 31.19], [0.02, 1.92, 30.94], [1.95, 8.48, 30.4], [1.94, 6.18, 30.27], [0.01, 12.78, 29.66], [0.01, 10.49, 29.64], [1.94, 1.3, 28.98], [0.01, 2.8, 28.79], [1.94, 9.75, 28.5], [1.94, 4.72, 28.0], [1.94, 12.47, 27.84], [1.94, 15.27, 27.18], [0.01, 6.2, 27.0], [0.01, 8.93, 26.62], [0.01, 1.55, 26.44], [0.01, 11.81, 25.97], [1.94, 3.3, 25.53], [0.01, 4.53, 25.49], [1.94, 10.83, 25.3], [1.94, 8.62, 24.93]], "largest_force_eV_per_A": 0.023}, "notes_on_the_results": {"warnings": ["In the slab of TmOI, the elements' potentials have shifted from the bulk's by amounts that differ by 0.31 eV, and their mean places its edges."]}, "run_times": ["structure search with the learned potential PET-MAD and D3 (112 atoms): 151 s on 16 vCPUs (AMD EPYC).", "r²SCAN+rVV10 potentials and edges of a bulk crystal in our DFT code, 2 runs (6 to 16 atoms): 5 to 6 s each on 16 vCPUs (AMD EPYC).", "HSE06 band edges of a bulk crystal in our DFT code (6 atoms): 29 s on 16 vCPUs (AMD EPYC).", "HSE06 band edges of a bulk crystal in our DFT code (16 atoms): 10 s on 16 vCPUs (AMD EPYC).", "r²SCAN+rVV10 relaxation of a slab in our DFT code, 3 runs (48 to 112 atoms): 51 to 413 s each on 16 vCPUs (Intel Xeon).", "r²SCAN+rVV10 single point of a slab in our DFT code, 3 runs (48 to 112 atoms): 23 to 219 s each on 16 vCPUs (Intel Xeon)."]}